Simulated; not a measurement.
{"series": "Adsorption of HF on hydroxylated Al₂O₃", "what_changes": "its form and face", "about": "These values are gathered from the members' own records, and the series may have further members that aren't given here. A pair of members is compared in the methods that have both. The methods disagree on it if two put it in opposite orders, each by more than any stated margin, and it's otherwise too close to tell if one is within that margin. Signs are counted likewise. A percentage is null where the mean size is within the margin. Agreement between methods doesn't show that they're right.", "quantities": [{"quantity": "adsorption energy, in eV", "methods_and_checks": ["Plane-wave PAW DFT, with one adsorbate in a periodic slab's cell. A learned potential proposed the poses, r²SCAN+rVV10 relaxed the best, and the other functionals took its lowest structure, which they relaxed again on metals and left as it was elsewhere, so another form may be lower in them. Each value is for the lowest structure found in which the adsorbate stays whole, counted from the clean slab and the free adsorbate, and is negative for binding. A member that reacted in every start, or in effect in its lowest structure, is missing. Reactions weren't searched for and no barrier was calculated, so a member with no remark on a lower product may be only metastable too. Members can also differ in their cell, as each one's coverage shows, and unlike surfaces in their slab's thickness and in how fully they're ended."], "members": [{"member": "hydroxylated α-Al₂O₃(0001), with 15.3 bridging OH per nm²", "note": "0.7 per nm²; hydrogen-bonded; its class is unchecked against measurements", "r²SCAN+rVV10": -0.95, "rev-vdW-DF2": -0.9, "RPBE-D3": -0.84, "HSE06-D3": -0.89, "ωB97M-V": -0.84}, {"member": "amorphous Al₂O₃ with 7.2 OH per nm²", "note": "0.9 per nm²; hydrogen-bonded; counted from a metastable form of the clean slab; the search also met a lower product of a reaction, at -1.10 eV in r²SCAN+rVV10; its class is unchecked against measurements", "r²SCAN+rVV10": -0.94, "rev-vdW-DF2": -0.89, "RPBE-D3": -0.82, "HSE06-D3": -0.86, "ωB97M-V": -0.8}], "agreement": {"margin": 0.05, "all methods": {"on_each_member's_sign": {"agree": 2, "disagree": 0}, "on_each_pair's_order": {"agree": 0, "disagree": 0, "too_close_to_tell": 1}}, "rev-vdW-DF2 against r²SCAN+rVV10": {"on_each_member's_sign": {"agree": 2, "disagree": 0}, "on_each_pair's_order": {"agree": 0, "disagree": 0, "too_close_to_tell": 1}, "mean_difference": 0.05, "mean_absolute_difference_as_percent_of_the_mean_size": 5.3, "mean_absolute_difference_in_changes_between_members_as_percent_of_their_mean_size": null}, "RPBE-D3 against r²SCAN+rVV10": {"on_each_member's_sign": {"agree": 2, "disagree": 0}, "on_each_pair's_order": {"agree": 0, "disagree": 0, "too_close_to_tell": 1}, "mean_difference": 0.115, "mean_absolute_difference_as_percent_of_the_mean_size": 12.2, "mean_absolute_difference_in_changes_between_members_as_percent_of_their_mean_size": null}, "HSE06-D3 against r²SCAN+rVV10": {"on_each_member's_sign": {"agree": 2, "disagree": 0}, "on_each_pair's_order": {"agree": 0, "disagree": 0, "too_close_to_tell": 1}, "mean_difference": 0.07, "mean_absolute_difference_as_percent_of_the_mean_size": 7.4, "mean_absolute_difference_in_changes_between_members_as_percent_of_their_mean_size": null}, "ωB97M-V against r²SCAN+rVV10": {"on_each_member's_sign": {"agree": 2, "disagree": 0}, "on_each_pair's_order": {"agree": 0, "disagree": 0, "too_close_to_tell": 1}, "mean_difference": 0.125, "mean_absolute_difference_as_percent_of_the_mean_size": 13.2, "mean_absolute_difference_in_changes_between_members_as_percent_of_their_mean_size": null}}}]}